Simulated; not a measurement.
{"property": "ideal strength in uniaxial strain", "host": "AlAs", "host_structure": "zinc-blende", "load": "uniaxial strain normal to (1 1 0)", "series": ["Ideal strengths of zinc-blende AlAs", "The ideal strength of zinc-blende crystals in uniaxial strain normal to (1 1 0)"], "definition": "The crystal is stretched along z, the normal to (1 1 0), with that plane's lattice held, as in a film on a rigid substrate. Its atoms relax, and its planes may slide. The x axis is along [0 0 1]. The ideal strength is the first peak of the true stress against the engineering strain, along a path that keeps the cell's periodicity and the symmetry that the load leaves. It is an upper bound for a crystal with no defects, and real ones usually fail far below it.", "method": "r²SCAN, PBEsol and RPBE each relaxed the crystal and followed its own path, in VASP 6.6.1 (a patched build), in a cell of 2 atoms with 5,832 k-points and Gaussian smearing of 0.1 eV. All values are from plane waves to 600 eV and the PAW datasets Al and As_d. Stresses were corrected for the basis's Pulay stress. An optimiser of ours relaxed whatever the load's symmetry leaves free, until what was left should change the stress by about 1% or 0.02 GPa, though a point, even the peak, can be some 6% high where the crystal is about to give way. The highest point was then nudged, within that symmetry, and relaxed again more tightly. A fall of under 2% or 0.03 GPa isn't counted as a peak. The peak is the highest calculated point, so its strain can be off by half a step, and its stress can be about 2% low. HSE06 is a single point at r²SCAN's peak, on 125 k-points. Its stress is the slope of its energy along that path, with r²SCAN's change to the finer mesh added, so it only estimates its own peak. The runs had no spin, and at the highest stress a start from parallel moments found no lower state. r²SCAN's path was tested near its highest stress, and further back if it was unstable there. The test took the phonons by finite displacements (Phonopy), at the 16 wavevectors of a supercell of 32 atoms with 36 k-points, and long waves in every direction from the elastic constants under that stress. It misses instabilities at other wavevectors, and any that has healed by that strain. Wavevectors are in the conventional cell's reciprocal vectors. Gaps are those on the k-mesh. There is no spin–orbit coupling, zero-point motion or temperature.", "known_errors": "Values of this sort haven't been checked against measurements. In a sample of cases, a finer k-mesh with less smearing moved most peaks by under 1%, but several metals' by up to 7%. Where a curve pauses, the mesh can also decide whether that pause counts as the first peak, and so change the value severalfold. Single points in a second code, our DFT code, on the same structures gave most peak stresses within 2%, and all over 1 GPa within 6%. Where PBEsol's peak was estimated in the same way as HSE06's, as a test, it missed that functional's own by 1% at the median, but by over 10% in a few cases.", "peak_stress_GPa": {"r2SCAN": 16.9, "PBEsol": 16.0, "RPBE": 13.9, "HSE06": 17.1}, "agreement": "The methods span 3.2 GPa, or 20% of their mean size.", "strain_at_the_peak_percent": {"r2SCAN": 27.0, "PBEsol": 27.0, "RPBE": 27.0}, "how_the_path_ends": {"r2SCAN, PBEsol and RPBE": "The stress passes through a smooth peak."}, "earlier_instability": "In r²SCAN no tested phonon or long wave is clearly unstable at a strain of 21.0%, where the stress is 97% of its highest.", "peak_stress_over_modulus_under_this_load_r2SCAN": 0.117, "unstrained_crystal": {"space_group": "F-43m (216)", "conventional_cell_to_which_the_indices_refer": {"r2SCAN": {"a_ang": 5.675}, "PBEsol": {"a_ang": 5.675}, "RPBE": {"a_ang": 5.769}}, "modulus_under_this_load_from_the_elastic_constants_r2SCAN_GPa": 145, "the_same_from_a_parabola_through_the_path's_first_three_points_r2SCAN_GPa": 145, "structure_r2SCAN": {"cell_ang": [[2.838, -2.006, 2.006], [2.838, 2.006, 2.006], [0.0, 0.0, 4.013]], "atoms_ang": ["Al 0.000 0.000 0.000", "As 1.419 0.000 2.006"]}}, "path_r2SCAN": {"columns": ["strain_percent", "stress_GPa", "energy_meV_per_atom", "volume_change_percent", "the_Al–As_bond_that_stretches_most_ang", "gap_eV"], "rows": ["0.0 | 0.0 | 0.0 | 0.0 | 2.457 | 1.81", "1.2 | 1.69 | 1.5 | 1.2 | 2.472 | 1.76", "3.0 | 4.04 | 8.9 | 3.0 | 2.494 | 1.66", "6.0 | 7.48 | 33.9 | 6.0 | 2.535 | 1.46", "9.0 | 10.3 | 72.3 | 9.0 | 2.578 | 1.26", "12.0 | 12.6 | 121.6 | 12.0 | 2.625 | 1.1", "15.0 | 14.3 | 179.5 | 15.0 | 2.674 | 0.93", "18.0 | 15.6 | 243.7 | 18.0 | 2.724 | 0.71", "21.0 | 16.4 | 312.2 | 21.0 | 2.777 | 0.56", "24.0 | 16.8 | 383.2 | 24.0 | 2.832 | 0.48", "27.0 | 16.9 | 455.2 | 27.0 | 2.892 | 0.47", "30.0 | 16.7 | 527.0 | 30.0 | 2.949 | 0.4", "33.0 | 16.2 | 597.5 | 33.0 | 3.01 | 0.32"]}, "tests_of_stability_r2SCAN": {"columns": ["strain_percent", "lowest_phonon", "stiffness_of_the_softest_long_wave_GPa"], "rows": ["21.0 | 2.63 THz at q = (0.5, 0.5, 0) | 13.9"]}, "path_PBEsol_strain_percent_and_stress_GPa": "0.0 0.01; 1.2 1.55; 3.0 3.73; 6.0 6.91; 9.0 9.58; 12.0 11.7; 15.0 13.4; 18.0 14.6; 21.0 15.4; 24.0 15.9; 27.0 16.0; 30.0 15.9; 33.0 15.6", "path_RPBE_strain_percent_and_stress_GPa": "0.0 0.0; 1.2 1.44; 3.0 3.42; 6.0 6.32; 9.0 8.7; 12.0 10.6; 15.0 12.0; 18.0 13.0; 21.0 13.6; 24.0 13.8; 27.0 13.9; 30.0 13.6; 33.0 13.2", "at_the_highest_stress_r2SCAN": {"space_group": "Imm2 (44)", "stresses_xx_yy_zz_yz_xz_xy_GPa_tension_positive": [6.32, 2.7, 16.9, 0.0, 0.0, 0.0], "bonds_in_the_cell_with_their_lengths_unstrained_and_here_ang": ["2 Al–As: 2.46 to 2.89", "2 Al–As: 2.46 to 2.49"], "structure": {"cell_ang": [[2.838, -2.006, 2.548], [2.838, 2.006, 2.548], [0.0, 0.0, 5.096]], "atoms_ang": ["Al 0.026 0.000 0.000", "As 1.393 0.000 2.548"]}}, "gaps_there_on_HSE06's_mesh_eV": {"HSE06": 0.67, "r2SCAN": 0.47}, "run_times": ["r²SCAN relaxation of the crystal, in VASP (2 atoms): 198 s on 16 vCPUs (AMD EPYC).", "r²SCAN relaxations along the path, in VASP, 2 runs (2 atoms): 913 to 1,258 s each on 16 vCPUs (AMD EPYC).", "r²SCAN single point at the peak, and a trial of moments, in VASP (2 atoms): 650 s on 16 vCPUs (AMD EPYC).", "HSE06 single point at the peak, in VASP (2 atoms): 167 s on 32 vCPUs (AMD EPYC).", "r²SCAN single point at the peak, in VASP (2 atoms): 18 s on 16 vCPUs (AMD EPYC).", "r²SCAN phonons and stiffness of the unstrained crystal, in VASP (32 atoms): 2,181 s on 32 vCPUs (AMD EPYC).", "r²SCAN phonons and stiffness of the strained crystal, in VASP (32 atoms): 3,203 s on 32 vCPUs (AMD EPYC).", "PBEsol relaxation of the crystal, in VASP (2 atoms): 16 s on 16 vCPUs (AMD EPYC).", "PBEsol relaxations along the path, in VASP (2 atoms): 527 s on 16 vCPUs (AMD EPYC).", "RPBE relaxation of the crystal, in VASP (2 atoms): 34 s on 16 vCPUs (AMD EPYC).", "RPBE relaxations along the path, in VASP (2 atoms): 841 s on 16 vCPUs (AMD EPYC)."]}